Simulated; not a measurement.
{"property": "how strain changes a point defect's energies", "host": "4H-SiC", "formula": "SiC", "defect": "Zr on a site of Si", "symbol": "Zr_Si", "method": "Plane-wave PAW DFT, in a supercell of 160 sites with one k-point away from Γ, Gaussian smearing of 0.01 eV and no symmetry, at 0 K and without vibrations, dispersion or spin–orbit coupling. Each charge starts from its own lowest site, structure and spin, which a search of many sites, rebonded shapes and random moves had found in r²SCAN and HSE06, without strain. HSE06 relaxed the atoms to 0.005 eV/Å without strain, and to 0.01 at each strain of the series. DD-r²SCAN and r²SCAN each moved the atoms again, without strain. Each method has its own lattice and elastic constants, and its cutoff's middle is 390 eV in HSE06, 450 eV in DD-r²SCAN and 450 eV in r²SCAN. DD-r²SCAN is a dielectric-dependent global hybrid on r²SCAN, whose 15.1% of exact exchange is the inverse of r²SCAN's optical permittivity. G₀W₀ gives only the slope of the host's gap, on r²SCAN's orbitals and lattice and among 6×6×2 k-points. Each relaxed cell was searched for lower electronic states. A strained one starts from the unstrained structure and magnetic order, so another form may come lower under strain. Dipoles come from the stress less the perfect supercell's, averaged over the defect's own symmetry.", "known_error": "Against measurements, and as a share of their mean size, HSE06 missed the volumes of 12 dopants in Si, Ge, GaAs and diamond by 20% on average, the pressure shifts of 16 levels in Si, Ge, GaAs and InP by 19%, and the traceless dipoles of 6 defects in Si and diamond by 26%, with every clear sign right. Most of those levels' shifts are largely the band's own. No other host was checked, and so no oxide or nitride.", "definitions": "Strain and stress are positive in tension. The conventional cell's a lies along x and its b in the plane of x and y, and tensors are listed as xx, yy, zz, yz, xz and xy. The elastic dipole is minus the formation energy's slope in the strain, with the atoms' chemical potentials fixed. The relaxation volume is that energy's slope in the pressure, where 1 Å³ is 6.24 meV/GPa. It's the crystal's change of volume at a fixed number of sites. An atom's listed neighbours are only its nearest, and may leave out bonds that are over about a tenth longer. Under biaxial strain the crystal is a film on the named plane with a free face, and under uniaxial stress a bar along the named direction with free sides, both by linear elasticity. The values hold only for the printed form and its copies under the host's symmetry. Any form on an unlike site or along an unlike bond (basal instead of along c, or the reverse) wasn't strained, though it can lie close in energy and have slopes of the other sign.", "notes": [], "host_crystal": {"space_group": "P6_3mc", "a_b_c_Å": {"HSE06": [3.073, 3.073, 10.056], "DD-r²SCAN": [3.069, 3.069, 10.048], "r²SCAN": [3.078, 3.078, 10.077]}, "volume_per_atom_Å3": {"HSE06": 10.28, "DD-r²SCAN": 10.25, "r²SCAN": 10.33}, "bulk_modulus_GPa": {"HSE06": 233, "DD-r²SCAN": 235, "r²SCAN": 227}, "elastic_constants_in_HSE06_GPa": {"C11": 528, "C12": 115, "C13": 58, "C33": 577, "C44": 171, "C66": 207}, "band_gap_eV": {"HSE06": 3.15, "DD-r²SCAN": 3.51, "r²SCAN": 2.61}, "gap_under_pressure_meV_per_GPa": {"HSE06": 2.4, "DD-r²SCAN": 3.0, "r²SCAN": 2.2, "G₀W₀": 4.4}}, "states": [{"charge": 0, "net_spin_μB": 0, "structure_in_HSE06": {"point_group_within_0.1_Å": "3m", "in_words": "One Zr has 4 C at 2.10 to 2.13 Å, and lies on a site of Si, which in the perfect crystal has 4 neighbours at a mean 1.88 Å.", "nearest_atoms_Å": ["Zr 0.00 0.00 0.00", "C 0.00 2.01 -0.62", "C 1.74 -1.00 -0.62", "C -1.74 -1.00 -0.62", "C 0.00 0.00 2.13"]}, "Bader_charges_and_volumes_in_HSE06": "Zr +2.09 e and 11.5 Å³; the perfect host's C -2.86 e and 16.3 Å³; the perfect host's Si +2.86 e and 4.3 Å³", "elastic_dipole_eV": {"HSE06": [17.4, 17.4, 11.2, 0.0, 0.0, 0.0], "DD-r²SCAN": [17.8, 17.8, 11.5, 0.0, 0.0, 0.0], "r²SCAN": [17.2, 17.2, 11.4, 0.0, 0.0, 0.0]}, "relaxation_volume_Å3": {"HSE06": 10.6, "DD-r²SCAN": 10.7, "r²SCAN": 10.8}, "slopes_of_the_formation_energy": {"meV_per_%_of_biaxial_strain": {"(0 0 1)": {"HSE06": -326, "DD-r²SCAN": -336, "r²SCAN": -324}}, "meV_per_%_of_strain_under_uniaxial_stress": {"[1 0 0]": {"HSE06": -129, "DD-r²SCAN": -134, "r²SCAN": -130}}}}], "agreement_of_the_methods": "Each of the defect's volumes and slopes has 3 methods. Of the 3 that aren't close to zero, they agree on every sign, and their range is a median 4% of the largest size.", "series_in_HSE06": {"hydrostatic_pressure": {"volume_change_%": [-1.5, 0.0, 1.5], "pressure_GPa": [3.6, 0.0, -3.38], "band_gap_eV": [3.154, 3.146, 3.137], "charge_0": {"change_in_formation_energy_meV": [233, 0, -227], "mean_distance_from_Zr_to_its_4_nearest_C_Å": [2.1, 2.109, 2.118]}}, "biaxial_strain_on_(0 0 1)": {"strain_%": [-2.0, -1.0, 0.0, 1.0, 2.0], "stress_GPa": [-13.71, -6.58, 0.0, 6.06, 11.62], "volume_change_per_unit_strain": 1.8, "band_gap_eV": [2.986, 3.073, 3.146, 3.145, 3.042], "charge_0": {"change_in_formation_energy_meV": [635, 322, 0, -328, -659], "mean_distance_from_Zr_to_its_4_nearest_C_Å": [2.086, 2.097, 2.109, 2.121, 2.134]}}, "uniaxial_stress_along_[1 0 0]": {"strain_%": [-1.0, 0.0, 1.0], "stress_GPa": [-5.12, 0.0, 4.87], "volume_change_per_unit_strain": 0.71, "band_gap_eV": [3.04, 3.146, 3.068], "charge_0": {"change_in_formation_energy_meV": [123, 0, -133], "mean_distance_from_Zr_to_its_4_nearest_C_Å": [2.104, 2.109, 2.114]}}}, "run_times": ["HSE06 relaxation and search for lower states of the perfect supercell, in the DFT code (160 atoms): 23 s on one H100.", "HSE06 relaxation and search for lower states, in the DFT code (160 atoms): 34 s on one H200.", "HSE06 relaxations and searches for lower states under strain of the perfect supercell, in the DFT code, 3 runs (160 atoms): 32 to 58 s each on one H200.", "HSE06 relaxations and searches for lower states under strain, in the DFT code (160 atoms): 145 s on one H200.", "DD-r²SCAN relaxation and search for lower states of the perfect supercell, in the DFT code (160 atoms): 25 s on one H200.", "DD-r²SCAN relaxation and search for lower states, in the DFT code (160 atoms): 37 s on one H200.", "r²SCAN relaxation and search for lower states of the perfect supercell, in the DFT code (160 atoms): 68 s on 8 vCPUs (AMD EPYC).", "r²SCAN relaxation and search for lower states, in the DFT code (160 atoms): 88 s on 8 vCPUs (AMD EPYC)."]}